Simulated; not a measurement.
{"series": "Adsorption of SiMe3(NMe2) on anatase TiO₂(001)", "what_changes": "how the surface is ended", "about": "These values are gathered from the members' own records, and the series may have further members that aren't given here. A pair of members is compared in the methods that have both. The methods disagree on it if two put it in opposite orders, each by more than any stated margin, and it's otherwise too close to tell if one is within that margin. Signs are counted likewise. A percentage is null where the mean size is within the margin. Agreement between methods doesn't show that they're right.", "quantities": [{"quantity": "adsorption energy, in eV", "methods_and_checks": ["Plane-wave PAW DFT, with one adsorbate in a periodic slab's cell. A learned potential proposed the poses, r²SCAN+rVV10 relaxed the best, and the other functionals took its lowest structure, which they relaxed again on metals and left as it was elsewhere, so another form may be lower in them. Each value is for the lowest structure found in which the adsorbate stays whole, counted from the clean slab and the free adsorbate, and is negative for binding. A member that reacted in every start, or in effect in its lowest structure, is missing. Reactions weren't searched for and no barrier was calculated, so a member with no remark on a lower product may be only metastable too. Members can also differ in their cell, as each one's coverage shows, and unlike surfaces in their slab's thickness and in how fully they're ended."], "members": [{"member": "bare anatase TiO₂(001)", "note": "0.8 per nm²; N bonded to the surface's Ti at 2.19 Å; counted from another form of the clean slab, 0.31 eV below its first in r²SCAN+rVV10; counted from a metastable form of the clean slab; its class is unchecked against measurements; its own record has a doubt", "r²SCAN+rVV10": -2.08, "rev-vdW-DF2": -1.77, "RPBE-D3": -1.84, "HSE06-D3": -2.24, "ωB97M-V": -2.14}, {"member": "fluorinated anatase TiO₂(001), with 4.7 terminal F per nm²", "note": "0.8 per nm²; N bonded to the surface's Ti at 2.24 Å; its class is unchecked against measurements", "r²SCAN+rVV10": -1.35, "rev-vdW-DF2": -1.01, "RPBE-D3": -1.1, "HSE06-D3": -1.26, "ωB97M-V": -1.39}, {"member": "hydroxylated anatase TiO₂(001), with 4.7 terminal OH per nm²", "note": "0.8 per nm²; N bonded to the surface's Ti at 2.44 Å; the search also met a lower product of a reaction, at -1.36 eV in r²SCAN+rVV10; its class is unchecked against measurements", "r²SCAN+rVV10": -0.96, "rev-vdW-DF2": -0.73, "RPBE-D3": -0.96, "HSE06-D3": -1.07, "ωB97M-V": -1.05}], "agreement": {"margin": 0.05, "all methods": {"on_each_member's_sign": {"agree": 3, "disagree": 0}, "on_each_pair's_order": {"agree": 3, "disagree": 0}}, "rev-vdW-DF2 against r²SCAN+rVV10": {"on_each_member's_sign": {"agree": 3, "disagree": 0}, "on_each_pair's_order": {"agree": 3, "disagree": 0}, "mean_difference": 0.293, "mean_absolute_difference_as_percent_of_the_mean_size": 20.0, "mean_absolute_difference_in_changes_between_members_as_percent_of_their_mean_size": 9.8}, "RPBE-D3 against r²SCAN+rVV10": {"on_each_member's_sign": {"agree": 3, "disagree": 0}, "on_each_pair's_order": {"agree": 3, "disagree": 0}, "mean_difference": 0.163, "mean_absolute_difference_as_percent_of_the_mean_size": 11.2, "mean_absolute_difference_in_changes_between_members_as_percent_of_their_mean_size": 22.3}, "HSE06-D3 against r²SCAN+rVV10": {"on_each_member's_sign": {"agree": 3, "disagree": 0}, "on_each_pair's_order": {"agree": 3, "disagree": 0}, "mean_difference": -0.06, "mean_absolute_difference_as_percent_of_the_mean_size": 8.2, "mean_absolute_difference_in_changes_between_members_as_percent_of_their_mean_size": 22.3}, "ωB97M-V against r²SCAN+rVV10": {"on_each_member's_sign": {"agree": 3, "disagree": 0}, "on_each_pair's_order": {"agree": 3, "disagree": 0}, "mean_difference": -0.0633, "mean_absolute_difference_as_percent_of_the_mean_size": 4.3, "mean_absolute_difference_in_changes_between_members_as_percent_of_their_mean_size": 4.5}}}]}